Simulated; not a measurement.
{"film": "amorphous In–Ga–Zn oxide (In:Ga:Zn = 1:4:1)", "defect": "an added H₂ molecule", "series": "H₂ molecules in amorphous In–Ga–Zn oxide (In:Ga:Zn = 1:4:1), from site to site", "method": "Plane-wave PAW DFT in our DFT code, at the one k-point (¼, ¼, ¼) and at the film's own fixed lattice. r²SCAN found the structures, with the middle of a smooth cutoff at 330 eV in the searches and then at 540 eV. HSE06, DD-PBE0 and HISS are single points at those structures, at 510 eV. DD-PBE0 has 1/ε∞ = 0.294 of exact exchange, by the film's calculated ε∞, and HISS is a double range-separated hybrid. An even number of electrons was relaxed without spin, and then tested for a lower magnetic state in r²SCAN, but in the hybrids only at saddles with a narrow gap. \"HSE06, relaxed\" is no single point, but has each structure converged again in HSE06. At each charge DFT relaxed starting structures about the site, and for a full shell that stayed there a learned potential proposed more. The lowest form at the site was taken, which needn't be the lowest in the cell. Where hops were searched, it then settled, step by step, into any lower minimum that it reaches with its electrons kept, either over less than 0.2 eV or, if that minimum is no hop away, by a way no higher than its lowest hop. Values are for the settled form unless they say otherwise. Only intact H₂ was searched, and a split pair may lie lower. Its turning is treated as a harmonic vibration, which is crude in a wide void. A hop moves an O or H by over 1.5 Å to another site, or changes what an H is bonded to. It keeps any trapped electrons at every minimum and saddle on its way, and in r²SCAN has a barrier back of at least 0.15 eV. Its barrier is r²SCAN's highest saddle over the start, with no zero-point energy or correction for images. Where it has several, those within 0.1 eV of that one were tested too, and some lower ones, as where its prefactor is large. Its rate adds the waiting time over any of them that lengthens the wait by a quarter or more in some method. An untested one may still be the slowest. A rate is along that one way, and counts no time in any minimum but the start. A hop's end may fall further. A single hop may be undone, so these aren't the activation energies of diffusion. Climbing-image nudged elastic bands (NEBs) ran towards the likeliest neighbouring minima. A saddle was sought at each hump, and any that converged was relaxed down both sides, until saddles, or NEBs with no hump, joined the two ends, or a few rounds had run. The lowest hops found are given, with each sort of end in turn. Rates are from harmonic transition-state theory with quantum modes and no thermal expansion, times Skodje and Truhlar's tunnelling factor for a parabolic barrier. A prefactor is one saddle's rate divided by exp(−barrier/kT), so it includes the zero-point energy, which the barrier leaves out. Every method's rate has r²SCAN's prefactor, in which any other mode within 15 cm⁻¹ of zero counts as 15. The modes are the whole cell's, at the lower cutoff. Structures and charges are r²SCAN's. In, Ga and Zn count as bonded to O within 2.65, 2.35 and 2.5 Å, and to H within 2.45, 2.2 and 2.25. A bond to O is broken or made if it passes that by 0.15 Å on both sides. Coordinates are in Å from the O, the vacant site, the H or the middle of two H.", "film's_making": "The film is modelled by 8 cubic, periodic and stoichiometric cells of 174 atoms, with no surface and no hydrogen of their own. A learned potential cooled each from a melt, at 10 K/ps from 1,900 to 700 K, at no pressure. r²SCAN relaxed the cells to zero pressure, though a cube keeps a shear stress of about 1 GPa, and aged them: it put a vacancy (neutral, and +2) or a proton at each O, or a hydride beside each metal atom, relaxed, undid that and relaxed again, and kept any form that was over 0.04 eV lower with no O–O or metal–metal bond. A wider search can still find lower ones. A sputtered or ALD film isn't made so, and its structure may differ.", "known_errors": "At 34 sites r²SCAN's search was repeated with twice the effort and another seed. Of their 50 lowest barriers, 37 stayed within 0.05 eV. The rest moved by a median of 24%, and three several-fold, mostly as the defect began in another form. At the full cutoff and with opposite finite differences, 12 hops' r²SCAN prefactors moved by 0.08 of a decade (root mean square; 20%), but the harmonic approximation itself wasn't tested. Converged again in cells eight times as large, in r²SCAN at the lower cutoff, 61 barriers moved by 0.10 eV (root mean square; 12% of their mean), and most where the defect rearranges the film widely. Nine more had saddles whose filled level lay over r²SCAN's conduction edge or within 0.3 eV of it, and at least four of those ionised. Even with their electrons kept at the defect, the nine fell by 25% on average (17% in HSE06 at those structures), and two by over 75%. At the same structures, 31 r²SCAN barriers differed in VASP by 0.05 eV (root mean square; 6%). Against the RPA at the same structures, 36 barriers of defects with H were on average 12% lower in r²SCAN, and 7 to 8% in HSE06 and DD-PBE0, while HISS's scattered by 12%. For 24 of bare vacancies, the root mean square difference was 5% in HSE06 and DD-PBE0, 10% in r²SCAN and 14% in HISS.", "lab_check": "We found no measured barrier or rate that is known to be this defect's, so these values are unchecked. Models of films' anneals and transistors' drift that were built on like calculations have missed their tests against measurements.", "cell": {"atoms": "In12 Ga48 Zn12 O102", "side_Å": 13.08, "film's_density_g/cm³": 5.53}, "site": "cell 6, site 122, an O that was chosen beside its cell's widest void", "charges": [{"charge": "0", "start": {"hydrogen_is": "H₂", "hydrogen": [{"nearest_O_Å": 2.421, "other_H_Å": 0.745, "Bader_charge_e": -0.01}, {"nearest_O_Å": 2.347, "other_H_Å": 0.745, "Bader_charge_e": 0.0}]}, "search": "66 relaxations at neighbouring places, 44 NEBs and 49 saddles", "hops": [{"hop": "H₂ moves to another place", "saddles_on_the_way": 1, "H_moves_Å": [4.4, 5.07], "film's_change": {"furthest_move": "Ga by 0.53 Å", "move_over_0.5_Å": "1 Ga", "bonds_broken": "1 Ga–O", "bonds_made": "1 Zn–O"}, "saddle": {"its_unstable_mode_moves_most": "H", "hydrogen": [{"nearest_O_Å": 1.928, "its_metals": "Ga at 2.12 Å (4 O)", "other_H_Å": 0.748, "Bader_charge_e": 0.01}, {"nearest_O_Å": 1.966, "other_H_Å": 0.748, "Bader_charge_e": -0.04}], "atoms_within_3.5_Å_of_the_moving_H_xyz": "H 0.00 0.00 0.00; H 0.42 0.24 -0.57; O -0.27 -1.66 1.02; Ga -0.73 2.00 -0.81; Ga 0.09 -2.17 -0.72; O -1.73 1.36 0.63; Zn -1.70 -0.36 1.49; O 0.96 1.77 -1.62; O 1.66 -1.48 -1.42; O 2.43 0.92 0.68; Ga 2.99 -0.29 -0.59; O -1.62 1.31 -2.27; O -1.57 -2.13 -1.59; In 0.18 0.91 -3.37", "imaginary_wavenumber_cm⁻¹": 142}, "end": {"hydrogen_is": "H₂", "hydrogen": [{"nearest_O_Å": 2.115, "its_metals": "Ga at 2.11 Å (4 O)", "other_H_Å": 0.752, "Bader_charge_e": -0.01}, {"nearest_O_Å": 2.201, "its_metals": "Ga at 2.13 Å (4 O)", "other_H_Å": 0.752, "Bader_charge_e": -0.01}]}, "end_over_the_start_eV": {"r²SCAN": 0.87, "HSE06": 0.89, "DD-PBE0": 0.89, "HISS": 0.91, "HSE06, relaxed": 0.89}, "barrier_eV": {"r²SCAN": 1.05, "HSE06": 1.07, "DD-PBE0": 1.06, "HISS": 1.08, "HSE06, relaxed": 1.07}, "barrier's_range_across_methods": {"eV": 0.03, "percent_of_their_mean": 3}, "zero-point_change_eV": 0.05, "rates": {"100 °C": {"prefactor_THz": 0.55, "log10_of_the_rate_per_second": {"r²SCAN": -2.4, "HSE06": -2.7, "DD-PBE0": -2.6, "HISS": -2.8, "HSE06, relaxed": -2.6}, "range_in_decades": 0.4, "H's_rate_over_D's": 0.9}, "250 °C": {"prefactor_THz": 0.75, "log10_of_the_rate_per_second": {"r²SCAN": 1.8, "HSE06": 1.6, "DD-PBE0": 1.6, "HISS": 1.5, "HSE06, relaxed": 1.6}, "range_in_decades": 0.3, "H's_rate_over_D's": 1.1}, "400 °C": {"prefactor_THz": 0.85, "log10_of_the_rate_per_second": {"r²SCAN": 4.1, "HSE06": 3.9, "DD-PBE0": 4.0, "HISS": 3.9, "HSE06, relaxed": 4.0}, "range_in_decades": 0.2, "H's_rate_over_D's": 1.2}}}, {"hop": "from H₂ to one H on metal and a hydroxyl", "saddles_on_the_way": 2, "at_the_highest": "a rearrangement on the way", "H_moves_Å": [3.33, 3.88], "film's_change": {"furthest_move": "O by 1.41 Å", "move_over_0.5_Å": "4 O and 1 Ga", "bonds_broken": "2 Ga–O and 1 Zn–O", "bonds_made": "2 Ga–O"}, "saddle": {"its_unstable_mode_moves_most": "Ga", "hydrogen": [{"nearest_O_Å": 0.993, "next_O_Å": 2.75, "between_those_O_Å": 2.75, "nearest_O's_metals": "Ga at 1.96 Å (5 O), Zn at 2.05 Å (5 O), Ga at 2.06 Å (5 O)", "other_H_Å": 1.377, "Bader_charge_e": 0.59}, {"nearest_O_Å": 2.269, "its_metals": "Ga at 1.56 Å (3 O)", "other_H_Å": 1.377, "Bader_charge_e": -0.43}], "moving_O's_metals": "Ga at 1.92 Å (5 O), In at 2.09 Å (5 O), Zn at 2.42 Å (5 O)", "atoms_within_3.5_Å_of_the_moving_O_xyz": "O 0.00 0.00 0.00; Ga 1.18 -1.21 0.92; In -1.43 -0.72 -1.35; Zn 0.62 1.45 1.84; H -1.58 -0.85 1.79; O 2.30 1.00 0.75; Ga 1.63 2.01 -0.80; H -0.50 -0.62 2.63; O 0.46 -0.41 2.68; O -0.21 -2.85 0.38; Ga -2.57 0.27 1.37; O 0.40 2.87 0.54; O 2.19 -1.94 -0.42; O -0.14 -2.08 -2.41; O 0.57 2.19 -2.32; O -3.24 -0.26 -0.28; Ga 0.91 -3.01 -1.17; O -2.32 2.07 1.36; O -1.89 0.75 -2.82", "imaginary_wavenumber_cm⁻¹": 66}, "end": {"hydrogen_is": "one H on metal and a hydroxyl", "hydrogen": [{"nearest_O_Å": 0.989, "next_O_Å": 2.92, "between_those_O_Å": 3.71, "nearest_O's_metals": "Ga at 1.98 Å (5 O), Zn at 2.01 Å (4 O), Ga at 2.10 Å (5 O)", "other_H_Å": 1.375, "Bader_charge_e": 0.59}, {"nearest_O_Å": 2.26, "its_metals": "Ga at 1.55 Å (3 O)", "other_H_Å": 1.375, "Bader_charge_e": -0.43}]}, "end_over_the_start_eV": {"r²SCAN": 0.89, "HSE06": 1.0, "DD-PBE0": 1.04, "HISS": 1.18, "HSE06, relaxed": 1.0}, "barrier_eV": {"r²SCAN": 1.13, "HSE06": 1.2, "DD-PBE0": 1.24, "HISS": 1.36, "HSE06, relaxed": 1.2}, "barrier's_range_across_methods": {"eV": 0.23, "percent_of_their_mean": 19}, "zero-point_change_eV": 0.07, "other_saddles_that_slow_it": [{"over_r²SCAN's_highest_eV": {"r²SCAN": 0.0, "HSE06": -0.06, "DD-PBE0": -0.07, "HISS": -0.09}, "imaginary_wavenumber_cm⁻¹": 65, "zero-point_change_eV": 0.08, "prefactor_THz": {"100 °C": 0.28, "250 °C": 0.4, "400 °C": 0.43}}], "rates": {"100 °C": {"prefactor_THz": 0.63, "log10_of_the_rate_per_second": {"r²SCAN": -4.0, "HSE06": -4.6, "DD-PBE0": -5.0, "HISS": -6.7, "HSE06, relaxed": -4.6}, "range_in_decades": 2.7, "H's_rate_over_D's": 0.6}, "250 °C": {"prefactor_THz": 0.91, "log10_of_the_rate_per_second": {"r²SCAN": 0.6, "HSE06": 0.2, "DD-PBE0": -0.1, "HISS": -1.3, "HSE06, relaxed": 0.2}, "range_in_decades": 1.9, "H's_rate_over_D's": 0.9}, "400 °C": {"prefactor_THz": 1.0, "log10_of_the_rate_per_second": {"r²SCAN": 3.0, "HSE06": 2.7, "DD-PBE0": 2.5, "HISS": 1.6, "HSE06, relaxed": 2.7}, "range_in_decades": 1.4, "H's_rate_over_D's": 1.0}}, "notes": ["Its rates, and H's over D's (in r²SCAN), count the other saddle given too, while the barrier and the prefactor beside them are those of r²SCAN's highest alone. A height over it is from single points at both saddles, as the search left them, with spin tested only at a narrow gap. Relaxed HSE06 takes HSE06's."]}, {"hop": "from H₂ to one H on metal and a hydroxyl", "saddles_on_the_way": 1, "H_moves_Å": [1.62, 2.39], "film's_change": {"furthest_move": "Zn by 0.31 Å"}, "saddle": {"its_unstable_mode_moves_most": "H", "hydrogen": [{"nearest_O_Å": 1.146, "next_O_Å": 2.69, "between_those_O_Å": 2.84, "nearest_O's_metals": "Ga at 1.94 Å (4 O), Ga at 1.96 Å (4 O), Zn at 1.98 Å (5 O)", "other_H_Å": 1.093, "Bader_charge_e": 0.45}, {"nearest_O_Å": 2.163, "its_metals": "Zn at 1.89 Å (4 O), Ga at 2.04 Å (4 O)", "other_H_Å": 1.093, "Bader_charge_e": -0.44}], "atoms_within_3.5_Å_of_the_moving_H_xyz": "H 0.00 0.00 0.00; H 0.61 -0.74 0.53; O -0.68 0.28 -0.88; Ga -0.51 -1.66 -0.91; Ga 0.47 1.60 -1.76; Zn 2.38 -0.54 -0.12; Zn -2.02 1.64 -0.37; O 2.03 0.78 -1.59; O -1.65 -2.10 0.46; O -0.28 2.83 -0.63; O 2.52 0.59 1.54; O 1.08 -2.28 -1.67; O -2.31 2.07 1.51; O 2.47 -2.39 0.63", "imaginary_wavenumber_cm⁻¹": 799}, "end": {"hydrogen_is": "one H on metal and a hydroxyl", "hydrogen": [{"nearest_O_Å": 0.976, "next_O_Å": 2.59, "between_those_O_Å": 2.55, "nearest_O's_metals": "Zn at 2.01 Å (5 O), Ga at 2.02 Å (4 O), Ga at 2.03 Å (4 O)", "other_H_Å": 1.747, "Bader_charge_e": 0.58}, {"nearest_O_Å": 2.329, "its_metals": "Ga at 1.66 Å (4 O), Zn at 1.87 Å (4 O)", "other_H_Å": 1.747, "Bader_charge_e": -0.46}]}, "end_over_the_start_eV": {"r²SCAN": 1.16, "HSE06": 1.14, "DD-PBE0": 1.15, "HISS": 1.26, "HSE06, relaxed": 1.14}, "barrier_eV": {"r²SCAN": 1.4, "HSE06": 1.4, "DD-PBE0": 1.42, "HISS": 1.55, "HSE06, relaxed": 1.4}, "barrier's_range_across_methods": {"eV": 0.15, "percent_of_their_mean": 11}, "zero-point_change_eV": -0.01, "rates": {"100 °C": {"prefactor_THz": 4.1, "log10_of_the_rate_per_second": {"r²SCAN": -6.2, "HSE06": -6.3, "DD-PBE0": -6.6, "HISS": -8.3, "HSE06, relaxed": -6.3}, "range_in_decades": 2.0, "H's_rate_over_D's": 2.4}, "250 °C": {"prefactor_THz": 2.2, "log10_of_the_rate_per_second": {"r²SCAN": -1.1, "HSE06": -1.1, "DD-PBE0": -1.3, "HISS": -2.6, "HSE06, relaxed": -1.2}, "range_in_decades": 1.5, "H's_rate_over_D's": 2.2}, "400 °C": {"prefactor_THz": 1.5, "log10_of_the_rate_per_second": {"r²SCAN": 1.7, "HSE06": 1.7, "DD-PBE0": 1.5, "HISS": 0.6, "HSE06, relaxed": 1.7}, "range_in_decades": 1.1, "H's_rate_over_D's": 2.1}}}], "notes": ["It also shifts to and from a neighbouring place, over less than 0.2 eV and with too low a barrier back to count as a hop."]}], "note_on_the_runs": "A run of rough relaxations has up to four, with the time of all and the steps of the longest.", "run_times": ["rough r²SCAN relaxations of a search, in our DFT code, 18 runs (176 atoms): 229 to 3,044 s each on 4 vCPUs (AMD EPYC, Intel Xeon).", "rough r²SCAN bands, with their saddles and descents, in our DFT code, 44 runs (176 atoms): 268 to 5,995 s each on 4 vCPUs (AMD EPYC, Intel Xeon).", "r²SCAN saddle search and single point, in our DFT code, 3 runs (176 atoms): 204 to 324 s each on 8 vCPUs (AMD EPYC, Intel Xeon).", "single points in HSE06, DD-PBE0, HISS, with the search for lower states, in our DFT code, 6 runs (176 atoms): 44 to 64 s each on one H100.", "HSE06 saddle search and single point, in our DFT code, 3 runs (176 atoms): 30 to 43 s each on one H100.", "r²SCAN relaxation and single point, in our DFT code, 3 runs (176 atoms): 195 to 274 s each on 8 vCPUs (AMD EPYC, Intel Xeon).", "HSE06 relaxation and single point, in our DFT code, 3 runs (176 atoms): 24 to 28 s each on one H100.", "the whole cell's rough r²SCAN force constants, by finite differences, in our DFT code, 5 runs (176 atoms): 203 to 265 s each on one H100.", "single points in r²SCAN, HSE06, DD-PBE0, HISS, with the search for lower states, in our DFT code, 2 runs (176 atoms): 42 s each on one H100."]}